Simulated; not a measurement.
{"series": "Paramagnetic Sc on a cation's site, where that cation's formal charge and the defect's charge add to +2, with S = 1/2", "what_changes": "the host or the site, and with them perhaps the atom that holds the spin", "about": "These values are gathered from the members' own records, and the series may have further members that aren't given here. A pair of members is compared in the methods that have both. The methods disagree on it if two put it in opposite orders, each by more than any stated margin, and it's otherwise too close to tell if one is within that margin. Signs are counted likewise. A percentage is null where the mean size is within the margin. Agreement between methods doesn't show that they're right.", "quantities": [{"quantity": "the isotropic hyperfine coupling of ⁴⁵Sc, in MHz", "methods_and_checks": ["These are calculated by DFT in VASP, in HSE06, a dielectric-dependent PBE0, r²SCAN and PBEsol, all at HSE06's static structure, with no spin–orbit coupling. Even in the hybrids, a small isotropic part can be off by tens of per cent or more for that reason, as each record's tests on radicals show. Each cell has one k-point. For the same spin density a coupling goes as 1/S. Against measured couplings, HSE06's median error in size was 7% for nuclei other than transition-metal guests' own, which passed our check, and 39% for those, which missed it: d³ and d⁵ ions were too small, and the d⁷ and d⁸ ions of Co, Ni and Cu too large."], "members": [{"member": "Sc_Al(-1) in α-Al₂O₃", "HSE06": -62.1, "DD-PBE0": -73.8, "r²SCAN": 11.9}, {"member": "Sc_La(-1) in hexagonal La₂O₃", "note": "its spin is spread widely", "HSE06": 11.7}, {"member": "Sc_Mg(0) in rock-salt MgO", "note": "In r²SCAN its spin has another shape than in HSE06, and is probably another state's.", "HSE06": -132.0, "DD-PBE0": -140.0, "r²SCAN": -61.4}, {"member": "Sc_Y(-1) in bixbyite Y₂O₃", "note": "on site 1 of Y's 2 kinds (6 O at a mean 2.28 Å in the crystal)", "HSE06": 11.4, "DD-PBE0": 11.1, "r²SCAN": 13.2, "PBEsol": 18.7}]}, {"quantity": "the net spin in the space that is nearer to the guest than to any other atom, in electrons", "methods_and_checks": ["These are calculated by DFT in VASP, in HSE06, a dielectric-dependent PBE0, r²SCAN and PBEsol, all at HSE06's static structure, with no spin–orbit coupling. Even in the hybrids, a small isotropic part can be off by tens of per cent or more for that reason, as each record's tests on radicals show. Each cell has one k-point. For the same spin density a coupling goes as 1/S. Against measured couplings, HSE06's median error in size was 7% for nuclei other than transition-metal guests' own, which passed our check, and 39% for those, which missed it: d³ and d⁵ ions were too small, and the d⁷ and d⁸ ions of Co, Ni and Cu too large."], "members": [{"member": "Sc_Al(-1) in α-Al₂O₃", "HSE06": 0.729, "DD-PBE0": 0.745, "r²SCAN": 0.661, "PBEsol": 0.489}, {"member": "Sc_La(-1) in hexagonal La₂O₃", "note": "its spin is spread widely", "HSE06": 0.011}, {"member": "Sc_Mg(0) in rock-salt MgO", "HSE06": 0.752, "DD-PBE0": 0.761, "r²SCAN": 0.598, "PBEsol": 0.403}, {"member": "Sc_Y(-1) in bixbyite Y₂O₃", "note": "on site 1 of Y's 2 kinds (6 O at a mean 2.28 Å in the crystal)", "HSE06": 0.005, "DD-PBE0": 0.005, "r²SCAN": 0.007, "PBEsol": 0.007}]}]}